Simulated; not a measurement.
{"property": "nucleation of a metal on a surface: a small cluster, flat against heaped", "metal": "Bi", "atoms": 3, "substrate": "bare AlN(10-10)", "series": ["Bi clusters on bare AlN(10-10), by the number of atoms", "Clusters of 3 atoms on bare AlN(10-10), by the metal", "Clusters of 3 Bi atoms, by the substrate"], "slab": "The slab was cut from the bulk crystal, with 4 bilayers and a bare, relaxed back. The lowest 2 are held. Its cell has 96 atoms.", "method": "Plane-wave PAW DFT, with a dipole correction, a 2×2 k-mesh and 0.03 eV of Gaussian smearing, from which the energies are extrapolated to none. r²SCAN+rVV10 (cutoff 510 eV) chose the structures. PBEsol (510 eV) and rev-vdW-DF2 (510 eV) relaxed those again wherever they give a value, with no wider search. All are on r²SCAN+rVV10's lattice. In the DFT code each final energy had a search for lower electronic states with collinear spins, which doesn't try every magnetic order. There is no spin–orbit, zero-point or thermal term, and no vibrations were calculated. The free atom is in each method's lowest state, which needn't be the real atom's.", "search": "The learned potentials PET-MAD-S v1.6.0 and PET-OMat-S v1.0.0 (with D3) and a third one relaxed 370 random, grown and altered starts, and any that split or came within 4.3 Å of its periodic image was dropped. r²SCAN+rVV10 at 450 eV on a 1×1 k-mesh shifted off Γ began to relax 13 of their low structures, and went on with 6, of which 2 had the full settings. A potential also chose some of the relaxations' steps, but every structure here ends on DFT's own forces (at most 0.06 eV/Å, or 0.08 in the other relaxed methods).", "definitions": "A cluster is heaped if an atom sits on top of others, or stands over 1.2 Å above one and clearly further from the slab, so an upright one counts. Any other is called flat, and can be tilted, puckered or even three-dimensional. Either may be a saddle. One under which a bond of the slab has parted counts apart, as reacted. Reactions, alloying and defects weren't searched for. But for their difference, the energies are of the lower of flat and heaped, and a positive binding is a gain.", "known_errors": "This method missed our own marks against measurements. In r²SCAN+rVV10, dimers' binding on metals had a median error of 47% (0.09 eV; always guessing the measured median gives 34%), too strong in 6 of 14, with the right sign in 10 of 11 changes over 0.1 eV. Lone atoms' binding, nearly all on metals, had a median error of 26% (0.53 eV; always guessing the measured median gives 15%), too strong in 21 of 26, with the right sign in 48 of 62 changes over 0.1 eV. Whether the flat cluster of six is the lower gave the observed wetting in 50 of 59 pairs, and wrongly said 'wets' in 9 and 'does not wet' in 0, while guessing that metals alone are wetted gets 50. No nitride, silica or passivated face was among these. A search of twice the effort from another seed, on 25 random pairs of this sort, ended over 0.1 eV lower for 8 of 129 structures and as much higher for 1 (by at most 1.2 eV, or 11% of that one's binding against free atoms). It found 6 forms that the first hadn't, and missed 3. With a denser mesh (and a metal one layer thicker) or a wider sheet, the binding per atom of 12 clusters of four against free atoms moved by at most 0.09 eV (2%). Heaped less flat moved by at most 0.11 eV (10% of its mean size), but for one case whose new search missed the lowest heap, by 2.0 eV.", "energies_eV": {"heaped less flat, for the whole cluster (positive if flat is lower)": {"r²SCAN+rVV10": 1.32, "PBEsol": 1.42, "rev-vdW-DF2": 1.32}, "binding per atom, against lone adatoms": {"r²SCAN+rVV10": 0.64, "PBEsol": 0.77, "rev-vdW-DF2": 0.69}, "binding of the last atom, against a lone adatom": {"r²SCAN+rVV10": 0.62, "PBEsol": 0.75, "rev-vdW-DF2": 0.63}, "binding per atom, against free atoms": {"r²SCAN+rVV10": 2.66, "PBEsol": 2.97, "rev-vdW-DF2": 2.88}}, "agreement_on_the_sign": {"heaped less flat, for the whole cluster (positive if flat is lower)": "all 3 methods agree", "binding per atom, against lone adatoms": "all 3 methods agree"}, "structures_in_r²SCAN+rVV10": {"surface_cell_ang": [[10.56, 0.0], [-4.69, 8.77]], "flat": {"shape": "planar", "raised_atoms": 0, "distances_between_neighbours_ang": [3.02, 3.03, 3.5], "each_atom's_nearest_in_the_slab_ang": ["N 2.25", "N 2.25", "Al 2.94, Al 2.97"], "heights_over_the_clean_slab's_highest_atom_but_H_ang": [2.17, 2.05, 2.59], "largest_move_of_a_slab_atom_but_H_ang": 0.31, "bader_charge_e": -0.11, "atoms'_Hirshfeld_moments_muB": [-0.1, -0.2, -0.3], "moment_of_the_cell_muB": -1.0, "highest_filled_and_lowest_empty_level_on_the_mesh_from_the_vacuum_eV": [-4.3, -3.57], "binding_within_the_cluster_lifted_off_and_frozen_eV": 3.83, "binding_of_that_frozen_cluster_to_the_slab_eV": 4.15, "distance_to_its_periodic_image_ang": 7.1, "atoms_from_its_middle_ang": ["Bi -1.65 -0.03 -0.10", "Bi 0.81 1.74 -0.22", "Bi 0.83 -1.71 0.32"], "nearest_slab_atoms_ang": ["N 1.20 0.99 -2.30", "N -1.50 -0.49 -2.30", "Al -0.55 -2.12 -2.25", "Al 2.02 -0.71 -2.21", "Al -0.29 3.79 -2.28", "Al 2.33 2.27 -3.10", "Al -0.45 0.80 -3.15"]}, "heaped": {"shape": "planar", "raised_atoms": 1, "distances_between_neighbours_ang": [2.86, 2.88], "each_atom's_nearest_in_the_slab_ang": ["N 2.24", "N 4.16", "Al 2.77, N 3.14"], "heights_over_the_clean_slab's_highest_atom_but_H_ang": [2.01, 4.15, 2.55], "largest_move_of_a_slab_atom_but_H_ang": 0.33, "bader_charge_e": -0.16, "atoms'_Hirshfeld_moments_muB": [0.6, -0.4, 0.6], "moment_of_the_cell_muB": 1.0, "highest_filled_and_lowest_empty_level_on_the_mesh_from_the_vacuum_eV": [-4.99, -3.84], "binding_within_the_cluster_lifted_off_and_frozen_eV": 3.44, "binding_of_that_frozen_cluster_to_the_slab_eV": 3.21, "distance_to_its_periodic_image_ang": 5.7, "atoms_from_its_middle_ang": ["Bi -0.97 1.82 -0.89", "Bi -0.08 0.14 1.25", "Bi 1.06 -1.97 -0.35"], "nearest_slab_atoms_ang": ["N -0.44 0.84 -2.84", "Al 0.45 -0.83 -2.81", "Al -1.95 3.66 -3.00", "N 1.90 -3.55 -2.93", "Al -2.11 0.61 -3.72", "Al 0.68 2.10 -3.72"]}}, "lone_adatom": {"binding_against_the_free_atom_eV": {"r²SCAN+rVV10": 2.02, "PBEsol": 2.2, "rev-vdW-DF2": 2.19}, "in_r²SCAN+rVV10": {"each_atom's_nearest_in_the_slab_ang": ["N 2.30"], "heights_over_the_clean_slab's_highest_atom_but_H_ang": [2.06], "largest_move_of_a_slab_atom_but_H_ang": 0.29, "bader_charge_e": -0.09, "atoms'_Hirshfeld_moments_muB": [0.8], "moment_of_the_cell_muB": 1.0, "highest_filled_and_lowest_empty_level_on_the_mesh_from_the_vacuum_eV": [-4.91, -3.34]}}, "free_atom's_unpaired_electrons": {"r²SCAN+rVV10": 3.0, "PBEsol": 3.0, "rev-vdW-DF2": 3.0, "HSE06+D3(BJ)": 3.0}, "clean_slab_in_r²SCAN+rVV10": {"band_edges_from_the_vacuum_on_a_2x2_mesh_through_Gamma_eV": [-5.83, -2.68]}, "other_runs": "Those of the lone adatom, the clean slab and the other references are in this pair's record of two atoms, and each smaller cluster's in its own.", "run_times": ["relaxations with a learned potential, and not DFT, 4 runs (99 atoms): 1 to 10 s each on one shared H100.", "search for a cluster's structures on the learned potential PET-MAD-S v1.6.0 (99 atoms): 323 s on 8 vCPUs (Intel Xeon).", "search for a cluster's structures on the learned potential PET-OMat-S v1.0.0 (99 atoms): 314 s on 8 vCPUs (Intel Xeon).", "r²SCAN+rVV10 points of a first look at a cluster, in the DFT code, 6 runs (99 atoms): 61 to 127 s each on 8 vCPUs (AMD EPYC, AMD EPYC 9755, Intel Xeon).", "r²SCAN+rVV10 points of a first look at a cluster (first steps chosen on PET-MAD-S v1.6.0, corrected to them), in the DFT code, 2 runs (99 atoms): 118 to 137 s each on 8 vCPUs (AMD EPYC 9755, Intel Xeon).", "r²SCAN+rVV10 points of a first look at a cluster (first steps chosen on PET-OMat-S v1.0.0, corrected to them), in the DFT code, 5 runs (99 atoms): 102 to 311 s each on 8 vCPUs (AMD EPYC 9755, Intel Xeon).", "r²SCAN+rVV10 points that relax a cluster, in the DFT code, 3 runs (99 atoms): 40 to 52 s each on 8 vCPUs (AMD EPYC, AMD EPYC 9755).", "r²SCAN+rVV10 points that relax a cluster (first steps chosen on PET-OMat-S v1.0.0, corrected to them), in the DFT code, 3 runs (99 atoms): 244 to 475 s each on 8 vCPUs (AMD EPYC 9755).", "r²SCAN+rVV10 points that relax a cluster, with the search for lower states (first steps chosen on PET-OMat-S v1.0.0, corrected to them), in the DFT code (99 atoms): 510 s on 16 vCPUs (AMD EPYC 9755).", "r²SCAN+rVV10 points that relax a cluster, with the search for lower states, in the DFT code (99 atoms): 228 s on 16 vCPUs (Intel Xeon).", "PBEsol points that relax a cluster, with the search for lower states (first steps chosen on PET-OMat-S v1.0.0, corrected to them), in the DFT code (99 atoms): 269 s on 16 vCPUs (AMD EPYC).", "rev-vdW-DF2 points that relax a cluster, with the search for lower states (first steps chosen on PET-OMat-S v1.0.0, corrected to them), in the DFT code (99 atoms): 153 s on 16 vCPUs (Intel Xeon).", "r²SCAN+rVV10 single points of a cluster lifted off its slab, with the search for lower states, in the DFT code, 2 runs (3 atoms): 122 to 200 s each on 8 vCPUs (Intel Xeon).", "PBEsol points that relax a cluster, with the search for lower states, in the DFT code (99 atoms): 296 s on 16 vCPUs (Intel Xeon).", "rev-vdW-DF2 points that relax a cluster, with the search for lower states, in the DFT code (99 atoms): 155 s on 16 vCPUs (Intel Xeon 6975P-C)."]}